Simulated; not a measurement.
{"material": "C2/c Nb₂O₅(001) on P6₃/mmc BN(0001)", "family": "junctions of semiconductors and insulators", "design": {"substrate": "BN", "film": "Nb2O5", "fit": 1}, "method": "One abrupt interface between two stoichiometric slabs in vacuum, at 0 K, with the film strained to the substrate. Indices are on the axes of each space group's standard setting. Each crystal was relaxed beforehand in r²SCAN+rVV10 in VASP. The learned potential PET-MAD ranked its faces and endings, and with D3 chose the arrangement, and but for magnetic metals and some other magnets set the film's thinning and inner displacements and each slab's far face, which DFT holds as they are. r²SCAN+rVV10 in our DFT code (PAW, 480 eV, dipole correction) relaxed up to 6 Å on each side of the interface, and the same atoms of each slab alone, for up to three pairs of endings. The values are those of the pair with the highest work of separation less the cost of its two cuts, which is the potential's less what the bare slabs gain in DFT. Band edges are those of the unstrained bulk crystals in HSE06, plus any spin–orbit shift from r²SCAN in VASP, lined up by the atoms' potentials in each slab's middle, and followed to the interface along any field there.", "check_against_measurements": {"summary": "The valence offsets were compared with published measurements on 103 pairs, whatever face was measured, and the conduction offsets on 40, many of them derived from measured gaps. They were 0.91 and 0.93 eV off (root mean square). Half of the valence offsets were within 0.38 eV, but 19 missed by over 1 eV, and the worst by 3.9 eV. Sorted afterwards, those with a face that is said to be made neutral by a partly filled plane, or with a warning of a field, did no better than predicting no change, and those with a gap of over 6 eV were about 1.2 eV off. The work and the dipole are unchecked. About a fifth of the library was added after this comparison: most of its magnets, ordered alloys and semimetals, every crystal of over 24 atoms, and those with Pr, Nd or a noble gas.", "properties": {"valence offset": {"bar": "missed, with a mean error in a change of 0.92 eV, against a bar of 0.35 and 1.76 for predicting no change", "least_change_taken_as_resolved": "0.95 eV"}, "conduction offset": {"bar": "missed, with a mean error in a change of 0.70 eV, against a bar of 0.35 and 1.42 for predicting no change", "least_change_taken_as_resolved": "0.95 eV"}}}, "known_limit": "Our DFT code often warns that a k-mesh, which is shifted off Γ, lacks the crystal's symmetry. For 107 bulk crystals with that warning, the HSE06 gaps were within 0.1 eV of VASP's. Its effect on the slabs is untested.", "warnings": ["Nothing tests how far the two crystals would react in time, or whether this interface could be grown. Other faces, endings or oxygen contents can give very different values."], "substrate": {"formula": "BN", "space_group": "P6_3/mmc", "lattice_lengths_A": [2.502, 2.502, 6.471], "face": "(0001)", "cells_in_the_ending": 1, "outer_planes_before_relaxing": "BN, BN at 3.2 Å", "on_the_relaxed_bare_face": "each element's outermost atom lies at a depth of 0.0 Å for B and 0.0 Å for N", "hse06_gap_eV": 5.52, "r2scan_rvv10_gap_without_spin_orbit_coupling_eV": 4.72, "spin_orbit_coupling_included": false, "bare_ionisation_energy_eV": 6.58, "bare_electron_affinity_eV": 1.07}, "film": {"formula": "Nb2O5", "space_group": "C2/c", "lattice_lengths_A": [12.77, 4.868, 5.545], "face": "(001)", "cells_in_the_ending": 1, "outer_planes_before_relaxing": "O, O at 0.9 Å, Nb₂O at 1.5 Å, O at 2.2 Å", "on_the_relaxed_bare_face": "each element's outermost atom lies at a depth of 0.0 Å for O and 1.4 Å for Nb", "note": "The lattice lengths are the unstrained crystal's, and the bare levels the strained film's.", "hse06_gap_eV": 4.11, "r2scan_rvv10_gap_without_spin_orbit_coupling_eV": 3.09, "spin_orbit_coupling_included": true, "bare_ionisation_energy_eV": 8.95, "bare_electron_affinity_eV": 4.84}, "fit": "2 cells of Nb₂O₅(001) on 12 of BN(0001), with [010] along [11-20], in 65.1 Å² and 242 atoms; the film is strained by +2.8% and +1.8% in the plane and −1.9% along its normal", "values": {"valence_offset_eV": -2.18, "conduction_offset_eV": -3.59, "work_of_separation_J_per_m2": 0.24, "shortest_distance_across_A": 2.67, "interface_dipole_eV": 0.18, "alignment": "staggered (type II), with the lower conduction edge in Nb₂O₅ and the higher valence edge in BN"}, "standard_errors": {}, "definitions": {"valence_offset_eV": "The film's valence edge less the substrate's.", "conduction_offset_eV": "The film's conduction edge less the substrate's.", "work_of_separation_J_per_m2": "The energy to part the interface into two relaxed slabs, with the film still strained.", "shortest_distance_across_A": "The shortest distance between an atom of the substrate and one of the film.", "interface_dipole_eV": "How far joining raises the film's levels against the substrate's, from where a common vacuum level puts them."}, "search": ["the learned potential PET-MAD, with D3's dispersion, relaxed 32 placings, and has a work of separation of 0.36 J/m² for this one", "BN ends, before relaxing and in one cell of its face, in BN, BN at 3.2 Å", "Nb₂O₅ ends, before relaxing and in one cell of its face, in O, O at 0.9 Å, Nb₂O at 1.5 Å, O at 2.2 Å"], "other_endings": [], "bonding": "shortest distance across 2.67 Å (O–B, the film's atom first); contacts within 1.17 times their covalent radii and 0.7 Å of both atoms' shortest: none", "structure": {"cell_A": [[-5.005, 0.0, 0.0], [0.0, -13.002, 0.0], [0.0, 0.0, 51.2]], "symbols": "B N B N B N B N B N B N B N B N B N B N B N B N B N B N B N B N B N B N B N B N B N B N B N B N B N B N B N B N B N B N B N B N B N B N B N B N B N B N B N B N B N B N B N B N B N B N B N B N B N B N B N B N B N B N B N B N B N B N B N B N B N B N B N B N B N B N B N B N B N B N B N B N O O Nb O Nb O O O O Nb O Nb O O O O Nb O Nb O O O O Nb O Nb O O O O Nb O Nb O O O O Nb O Nb O O O O Nb O Nb O O O O Nb O Nb O O O O Nb O Nb O O O O Nb O Nb O O O O Nb O Nb O O O O Nb O Nb O O O O Nb O Nb O O O O Nb O Nb O O", "substrate_atoms": 144, "positions_from_the_learned_potential_A": [[-3.74, -9.39, 6.59], [-2.49, -10.11, 6.59], [-2.51, -10.12, 9.91], [-3.76, -9.4, 9.91], [-3.75, -9.39, 13.28], [-2.5, -10.11, 13.28], [-2.5, -10.11, 16.51], [-3.75, -9.39, 16.51], [-3.76, -9.38, 19.87], [-2.51, -10.1, 19.86], [-2.54, -10.07, 23.14], [-3.79, -9.36, 23.08], [-1.23, -9.39, 6.59], [-4.99, -10.11, 6.59], [-0.01, -10.12, 9.91], [-1.26, -9.4, 9.91], [-1.25, -9.39, 13.28], [-0.0, -10.11, 13.28], [-0.0, -10.11, 16.51], [-1.25, -9.39, 16.51], [-1.25, -9.38, 19.87], [-0.0, -10.1, 19.86], [-0.03, -10.07, 23.14], [-1.28, -9.35, 23.13], [-2.49, -7.22, 6.59], [-1.23, -7.95, 6.59], [-1.26, -7.96, 9.91], [-2.51, -7.23, 9.91], [-2.5, -7.22, 13.28], [-1.25, -7.95, 13.28], [-1.25, -7.95, 16.51], [-2.5, -7.22, 16.51], [-2.51, -7.21, 19.88], [-1.26, -7.93, 19.87], [-1.28, -7.91, 23.18], [-2.53, -7.19, 23.19], [-3.74, -5.06, 6.59], [-2.49, -5.78, 6.59], [-2.51, -5.79, 9.91], [-3.76, -5.07, 9.91], [-3.75, -5.06, 13.28], [-2.5, -5.78, 13.28], [-2.5, -5.78, 16.51], [-3.75, -5.06, 16.51], [-3.76, -5.04, 19.88], [-2.51, -5.77, 19.88], [-2.53, -5.75, 23.28], [-3.79, -5.02, 23.3], [-4.99, -7.22, 6.59], [-3.74, -7.95, 6.59], [-3.76, -7.96, 9.91], [-0.01, -7.23, 9.91], [-0.0, -7.22, 13.28], [-3.75, -7.95, 13.28], [-3.75, -7.95, 16.51], [-0.0, -7.22, 16.51], [-0.0, -7.21, 19.88], [-3.76, -7.93, 19.87], [-3.79, -7.91, 23.19], [-0.03, -7.19, 23.2], [-1.23, -5.06, 6.59], [-4.99, -5.78, 6.59], [-0.01, -5.79, 9.91], [-1.26, -5.07, 9.91], [-1.25, -5.06, 13.28], [-0.0, -5.78, 13.28], [-0.0, -5.78, 16.51], [-1.25, -5.06, 16.51], [-1.26, -5.04, 19.88], [-0.0, -5.77, 19.88], [-0.03, -5.75, 23.28], [-1.28, -5.02, 23.31], [-2.49, -2.89, 6.59], [-1.23, -3.61, 6.59], [-1.26, -3.62, 9.91], [-2.51, -2.9, 9.91], [-2.5, -2.89, 13.28], [-1.25, -3.61, 13.28], [-1.25, -3.61, 16.51], [-2.5, -2.89, 16.51], [-2.51, -2.88, 19.88], [-1.26, -3.6, 19.88], [-1.28, -3.57, 23.25], [-2.54, -2.86, 23.21], [-3.74, -0.72, 6.59], [-2.49, -1.44, 6.59], [-2.51, -1.45, 9.91], [-3.76, -0.73, 9.91], [-3.75, -0.72, 13.28], [-2.5, -1.44, 13.28], [-2.5, -1.44, 16.51], [-3.75, -0.72, 16.51], [-3.76, -0.71, 19.87], [-2.51, -1.43, 19.87], [-2.53, -1.41, 23.2], [-3.79, -0.69, 23.21], [-4.99, -2.89, 6.59], [-3.74, -3.61, 6.59], [-3.76, -3.62, 9.91], [-0.01, -2.9, 9.91], [-5.0, -2.89, 13.28], [-3.75, -3.61, 13.28], [-3.75, -3.61, 16.51], [-5.0, -2.89, 16.51], [-0.0, -2.88, 19.88], [-3.76, -3.6, 19.88], [-3.79, -3.57, 23.25], [-0.03, -2.86, 23.19], [-1.23, -0.72, 6.59], [-4.99, -1.44, 6.59], [-0.01, -1.45, 9.91], [-1.26, -0.73, 9.91], [-1.25, -0.72, 13.28], [-0.0, -1.44, 13.28], [-0.0, -1.44, 16.51], [-1.25, -0.72, 16.51], [-1.25, -0.71, 19.88], [-0.0, -1.43, 19.87], [-0.04, -1.41, 23.19], [-1.28, -0.69, 23.13], [-2.49, -11.56, 6.59], [-1.23, -12.28, 6.59], [-1.26, -12.29, 9.91], [-2.51, -11.57, 9.91], [-2.5, -11.56, 13.28], [-1.25, -12.28, 13.28], [-1.25, -12.28, 16.51], [-2.5, -11.56, 16.51], [-2.51, -11.54, 19.87], [-1.26, -12.27, 19.86], [-1.28, -12.25, 23.18], [-2.53, -11.52, 23.19], [-4.99, -11.56, 6.59], [-3.74, -12.28, 6.59], [-3.76, -12.29, 9.91], [-0.01, -11.57, 9.91], [-5.0, -11.56, 13.28], [-3.75, -12.28, 13.28], [-3.75, -12.28, 16.51], [-5.0, -11.56, 16.51], [-0.0, -11.55, 19.87], [-3.76, -12.27, 19.86], [-3.79, -12.25, 23.21], [-0.03, -11.52, 23.19], [-1.19, -6.37, 44.61], [-3.78, -5.27, 43.64], [-0.28, -6.64, 43.21], [-2.39, -2.09, 43.43], [-2.71, -3.93, 42.88], [-1.09, -4.74, 42.35], [-4.28, -0.75, 41.94], [-3.63, -3.69, 41.38], [-4.29, -6.3, 41.0], [-0.26, -0.85, 40.4], [-0.86, -2.66, 40.43], [-0.24, -4.53, 40.34], [-1.81, -5.48, 39.74], [-3.66, -1.49, 39.25], [-4.26, -4.52, 38.85], [-1.09, -0.53, 38.38], [-2.66, -1.55, 37.74], [-2.06, -3.38, 37.74], [-2.66, -5.21, 37.74], [-1.09, -6.23, 37.1], [-4.27, -2.24, 36.64], [-3.63, -5.26, 36.22], [-1.8, -1.27, 35.75], [-0.23, -2.29, 35.12], [-0.83, -4.11, 35.12], [-0.23, -5.94, 35.11], [-4.31, -0.46, 34.48], [-3.63, -2.97, 34.01], [-4.26, -5.99, 33.6], [-1.09, -2.0, 33.12], [-2.66, -3.02, 32.49], [-2.06, -4.85, 32.49], [-2.66, -6.67, 32.49], [-3.59, -1.19, 31.85], [-4.28, -3.71, 31.4], [-3.66, -6.74, 30.97], [-1.82, -2.75, 30.48], [-0.24, -3.69, 29.9], [-0.87, -5.57, 29.8], [-2.76, -0.86, 29.86], [-4.3, -1.93, 29.22], [-3.64, -4.53, 28.84], [-1.78, -0.96, 28.3], [-1.09, -3.49, 27.88], [-2.71, -4.28, 27.35], [-2.38, -6.13, 26.79], [-0.27, -1.57, 27.09], [-3.77, -2.94, 26.58], [-1.18, -1.88, 25.68], [-3.69, -12.87, 44.61], [-1.28, -11.77, 43.64], [-2.78, -0.14, 43.21], [-4.89, -8.59, 43.43], [-0.21, -10.43, 42.88], [-3.6, -11.24, 42.35], [-1.77, -7.25, 41.94], [-1.13, -10.19, 41.38], [-1.78, -12.8, 41.0], [-2.76, -7.35, 40.4], [-3.36, -9.16, 40.43], [-2.74, -11.03, 40.34], [-4.31, -11.99, 39.74], [-1.15, -7.99, 39.25], [-1.76, -11.02, 38.85], [-3.59, -7.04, 38.38], [-0.16, -8.05, 37.74], [-4.57, -9.88, 37.74], [-0.16, -11.71, 37.74], [-3.59, -12.73, 37.1], [-1.76, -8.74, 36.64], [-1.13, -11.76, 36.22], [-4.31, -7.77, 35.75], [-2.73, -8.79, 35.12], [-3.33, -10.61, 35.12], [-2.73, -12.44, 35.11], [-1.81, -6.96, 34.48], [-1.13, -9.47, 34.01], [-1.76, -12.49, 33.6], [-3.59, -8.5, 33.12], [-0.16, -9.52, 32.49], [-4.57, -11.35, 32.49], [-0.16, -0.17, 32.49], [-1.09, -7.69, 31.85], [-1.78, -10.21, 31.41], [-1.16, -0.24, 30.97], [-4.32, -9.25, 30.48], [-2.75, -10.19, 29.9], [-3.38, -12.07, 29.8], [-0.26, -7.36, 29.86], [-1.79, -8.43, 29.22], [-1.14, -11.04, 28.85], [-4.28, -7.46, 28.3], [-3.6, -9.98, 27.88], [-0.22, -10.79, 27.37], [-4.9, -12.63, 26.78], [-2.79, -8.07, 27.1], [-1.28, -9.45, 26.59], [-3.7, -8.33, 25.68]], "relaxed_positions_A": [[-3.74, -9.39, 6.59], [-2.49, -10.11, 6.59], [-2.51, -10.12, 9.91], [-3.76, -9.4, 9.91], [-3.75, -9.39, 13.28], [-2.5, -10.11, 13.28], [-2.5, -10.11, 16.51], [-3.75, -9.39, 16.51], [-3.76, -9.37, 19.81], [-2.51, -10.1, 19.81], [-2.53, -10.07, 23.09], [-3.78, -9.36, 23.05], [-1.23, -9.39, 6.59], [-4.99, -10.11, 6.59], [-0.01, -10.12, 9.91], [-1.26, -9.4, 9.91], [-1.25, -9.39, 13.28], [0.0, -10.11, 13.28], [0.0, -10.11, 16.51], [-1.25, -9.39, 16.51], [-1.26, -9.37, 19.81], [-0.01, -10.1, 19.81], [-0.02, -10.07, 23.09], [-1.28, -9.35, 23.09], [-2.49, -7.22, 6.59], [-1.23, -7.95, 6.59], [-1.26, -7.96, 9.91], [-2.51, -7.23, 9.91], [-2.5, -7.22, 13.28], [-1.25, -7.95, 13.28], [-1.25, -7.95, 16.51], [-2.5, -7.22, 16.51], [-2.51, -7.21, 19.82], [-1.26, -7.93, 19.82], [-1.28, -7.91, 23.11], [-2.53, -7.19, 23.13], [-3.74, -5.06, 6.59], [-2.49, -5.78, 6.59], [-2.51, -5.79, 9.91], [-3.76, -5.07, 9.91], [-3.75, -5.06, 13.28], [-2.5, -5.78, 13.28], [-2.5, -5.78, 16.51], [-3.75, -5.06, 16.51], [-3.76, -5.04, 19.83], [-2.51, -5.76, 19.83], [-2.53, -5.75, 23.17], [-3.78, -5.02, 23.19], [-4.99, -7.22, 6.59], [-3.74, -7.95, 6.59], [-3.76, -7.96, 9.91], [-0.01, -7.23, 9.91], [0.0, -7.22, 13.28], [-3.75, -7.95, 13.28], [-3.75, -7.95, 16.51], [0.0, -7.22, 16.51], [-0.01, -7.21, 19.82], [-3.76, -7.93, 19.82], [-3.78, -7.91, 23.11], [-0.03, -7.19, 23.12], [-1.23, -5.06, 6.59], [-4.99, -5.78, 6.59], [-0.01, -5.79, 9.91], [-1.26, -5.07, 9.91], [-1.25, -5.06, 13.28], [0.0, -5.78, 13.28], [0.0, -5.78, 16.51], [-1.25, -5.06, 16.51], [-1.26, -5.04, 19.83], [-0.01, -5.76, 19.83], [-0.03, -5.75, 23.17], [-1.28, -5.02, 23.2], [-2.49, -2.89, 6.59], [-1.23, -3.61, 6.59], [-1.26, -3.62, 9.91], [-2.51, -2.9, 9.91], [-2.5, -2.89, 13.28], [-1.25, -3.61, 13.28], [-1.25, -3.61, 16.51], [-2.5, -2.89, 16.51], [-2.51, -2.87, 19.83], [-1.26, -3.6, 19.83], [-1.28, -3.57, 23.14], [-2.53, -2.85, 23.11], [-3.74, -0.72, 6.59], [-2.49, -1.44, 6.59], [-2.51, -1.45, 9.91], [-3.76, -0.73, 9.91], [-3.75, -0.72, 13.28], [-2.5, -1.44, 13.28], [-2.5, -1.44, 16.51], [-3.75, -0.72, 16.51], [-3.76, -0.71, 19.82], [-2.51, -1.43, 19.82], [-2.53, -1.41, 23.11], [-3.78, -0.69, 23.14], [-4.99, -2.89, 6.59], [-3.74, -3.61, 6.59], [-3.76, -3.62, 9.91], [-0.01, -2.9, 9.91], [-5.0, -2.89, 13.28], [-3.75, -3.61, 13.28], [-3.75, -3.61, 16.51], [-5.0, -2.89, 16.51], [-0.01, -2.87, 19.83], [-3.76, -3.6, 19.83], [-3.78, -3.57, 23.14], [-0.03, -2.85, 23.11], [-1.23, -0.72, 6.59], [-4.99, -1.44, 6.59], [-0.01, -1.45, 9.91], [-1.26, -0.73, 9.91], [-1.25, -0.72, 13.28], [0.0, -1.44, 13.28], [0.0, -1.44, 16.51], [-1.25, -0.72, 16.51], [-1.26, -0.71, 19.82], [-0.01, -1.43, 19.82], [-0.03, -1.41, 23.11], [-1.28, -0.68, 23.08], [-2.49, -11.56, 6.59], [-1.23, -12.28, 6.59], [-1.26, -12.29, 9.91], [-2.51, -11.57, 9.91], [-2.5, -11.56, 13.28], [-1.25, -12.28, 13.28], [-1.25, -12.28, 16.51], [-2.5, -11.56, 16.51], [-2.51, -11.54, 19.81], [-1.26, -12.26, 19.82], [-1.28, -12.25, 23.12], [-2.53, -11.52, 23.13], [-4.99, -11.56, 6.59], [-3.74, -12.28, 6.59], [-3.76, -12.29, 9.91], [-0.01, -11.57, 9.91], [-5.0, -11.56, 13.28], [-3.75, -12.28, 13.28], [-3.75, -12.28, 16.51], [-5.0, -11.56, 16.51], [-0.01, -11.54, 19.81], [-3.76, -12.26, 19.82], [-3.78, -12.25, 23.13], [-0.03, -11.52, 23.14], [-1.18, -6.38, 44.63], [-3.78, -5.28, 43.65], [-0.28, -6.65, 43.22], [-2.39, -2.1, 43.44], [-2.71, -3.94, 42.89], [-1.09, -4.75, 42.36], [-4.27, -0.76, 41.95], [-3.63, -3.7, 41.39], [-4.28, -6.3, 41.02], [-0.25, -0.86, 40.41], [-0.86, -2.66, 40.44], [-0.24, -4.53, 40.36], [-1.81, -5.49, 39.75], [-3.65, -1.5, 39.26], [-4.26, -4.53, 38.86], [-1.08, -0.54, 38.39], [-2.66, -1.56, 37.75], [-2.06, -3.39, 37.75], [-2.66, -5.21, 37.75], [-1.08, -6.23, 37.12], [-4.26, -2.25, 36.65], [-3.63, -5.26, 36.23], [-1.8, -1.28, 35.76], [-0.22, -2.29, 35.13], [-0.82, -4.12, 35.13], [-0.23, -5.95, 35.13], [-4.3, -0.46, 34.49], [-3.63, -2.98, 34.02], [-4.26, -5.99, 33.61], [-1.08, -2.01, 33.14], [-2.66, -3.03, 32.5], [-2.06, -4.85, 32.5], [-2.66, -6.68, 32.5], [-3.58, -1.2, 31.86], [-4.27, -3.71, 31.4], [-3.66, -6.74, 31.0], [-1.81, -2.75, 30.51], [-0.25, -3.73, 29.9], [-0.87, -5.58, 29.84], [-2.77, -0.89, 29.85], [-4.29, -1.94, 29.25], [-3.64, -4.53, 28.83], [-1.77, -0.97, 28.34], [-1.09, -3.5, 27.92], [-2.71, -4.28, 27.33], [-2.39, -6.13, 26.82], [-0.26, -1.57, 27.07], [-3.78, -2.92, 26.61], [-1.25, -1.89, 25.73], [-3.69, -12.88, 44.63], [-1.28, -11.78, 43.65], [-2.78, -0.15, 43.22], [-4.89, -8.6, 43.44], [-0.21, -10.44, 42.89], [-3.59, -11.25, 42.36], [-1.77, -7.26, 41.95], [-1.13, -10.2, 41.39], [-1.78, -12.8, 41.02], [-2.76, -7.36, 40.41], [-3.36, -9.17, 40.44], [-2.74, -11.03, 40.36], [-4.31, -11.99, 39.75], [-1.15, -8.0, 39.26], [-1.76, -11.03, 38.86], [-3.59, -7.04, 38.39], [-0.16, -8.06, 37.75], [-4.56, -9.89, 37.75], [-0.16, -11.72, 37.75], [-3.58, -12.74, 37.12], [-1.76, -8.75, 36.65], [-1.13, -11.76, 36.23], [-4.3, -7.78, 35.76], [-2.73, -8.79, 35.13], [-3.33, -10.62, 35.13], [-2.73, -12.45, 35.13], [-1.8, -6.96, 34.49], [-1.13, -9.48, 34.02], [-1.76, -12.49, 33.61], [-3.59, -8.51, 33.14], [-0.16, -9.53, 32.5], [-4.56, -11.36, 32.5], [-0.16, -0.18, 32.5], [-1.08, -7.7, 31.86], [-1.77, -10.21, 31.4], [-1.16, -0.24, 31.0], [-4.32, -9.25, 30.51], [-2.75, -10.23, 29.9], [-3.38, -12.08, 29.84], [-0.27, -7.39, 29.86], [-1.79, -8.44, 29.25], [-1.14, -11.03, 28.84], [-4.27, -7.46, 28.34], [-3.6, -10.0, 27.92], [-0.21, -10.78, 27.34], [-4.89, -12.63, 26.82], [-2.77, -8.07, 27.07], [-1.29, -9.43, 26.62], [-3.77, -8.38, 25.74]], "largest_force_eV_per_A": 0.066}, "run_times": ["structure search with the learned potential PET-MAD and D3 (242 atoms): 1,078 s on 16 vCPUs (AMD EPYC).", "r²SCAN+rVV10 potentials and edges of a bulk crystal in our DFT code, 2 runs (4 to 14 atoms): 3 to 8 s each on 16 vCPUs (AMD EPYC, Intel Xeon).", "HSE06 band edges of a bulk crystal in our DFT code, 2 runs (4 to 14 atoms): 4 to 19 s each on 16 vCPUs (AMD EPYC, Intel Xeon).", "r²SCAN+rVV10 relaxation of a slab in our DFT code, 3 runs (98 to 242 atoms): 75 to 566 s each on 16 vCPUs (AMD EPYC).", "r²SCAN+rVV10 single point of a slab in our DFT code, 3 runs (98 to 242 atoms): 32 to 146 s each on 16 vCPUs (AMD EPYC)."]}